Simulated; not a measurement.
{"material": "P6₃mc InN(11-20) on F-43m BeTe(110)", "family": "junctions of semiconductors and insulators", "design": {"substrate": "BeTe", "film": "InN", "fit": 1}, "method": "One abrupt interface between two stoichiometric slabs in vacuum, at 0 K, with the film strained to the substrate. Each crystal was relaxed beforehand in r²SCAN+rVV10 in VASP. The learned potential PET-MAD ranked its faces and endings, and with D3 chose the arrangement, and but for a ferromagnet set the film's thinning and inner displacements and each slab's far face, which DFT holds as they are. r²SCAN+rVV10 in our DFT code (PAW, 480 eV, dipole correction) relaxed up to 6 Å on each side of the interface, and the same atoms of each slab alone, for up to three pairs of endings. The values are those of the pair with the highest work of separation less what its two cuts cost in the potential. Band edges are those of the unstrained bulk crystals in HSE06, plus any spin–orbit shift from r²SCAN in VASP, lined up by the atoms' potentials in each slab's middle, and followed to the interface along any field there.", "check_against_measurements": {"summary": "The valence offsets were compared with published measurements on 103 pairs, whatever face was measured, and the conduction offsets on 40, many of them derived from measured gaps. They were 0.91 and 0.93 eV off (root mean square). Half of the valence offsets were within 0.38 eV, but 19 missed by over 1 eV, and the worst by 3.9 eV. Sorted afterwards, those with a face that is said to be made neutral by a partly filled plane, or with a warning of a field, did no better than predicting no change, and those with a gap of over 6 eV were about 1.2 eV off. The work and the dipole are unchecked. About a fifth of the library was added after this comparison: most of its magnets, ordered alloys and semimetals, every crystal of over 24 atoms, and those with Pr, Nd or a noble gas.", "properties": {"valence offset": {"bar": "missed, with a mean error in a change of 0.92 eV, against a bar of 0.35 and 1.76 for predicting no change", "least_change_taken_as_resolved": "0.95 eV"}, "conduction offset": {"bar": "missed, with a mean error in a change of 0.70 eV, against a bar of 0.35 and 1.42 for predicting no change", "least_change_taken_as_resolved": "0.95 eV"}}}, "known_limit": "Our DFT code often warns that a k-mesh, which is shifted off Γ, lacks the crystal's symmetry. For 107 bulk crystals with that warning, the HSE06 gaps were within 0.1 eV of VASP's. Its effect on the slabs is untested.", "warnings": ["Nothing tests whether the two crystals would react, or whether this interface could be grown. Other faces, endings or oxygen contents can give very different values."], "caution": "Some of these results are doubtful; see the notes after them.", "substrate": {"formula": "BeTe", "space_group": "F-43m", "lattice_lengths_A": [5.645, 5.645, 5.645], "face": "(110)", "cells_in_the_ending": 1, "outer_planes_before_relaxing": "BeTe, BeTe at 2.0 Å", "hse06_gap_eV": 2.38, "spin_orbit_coupling_included": true, "bare_ionisation_energy_eV": 5.42, "bare_electron_affinity_eV": 3.03}, "film": {"formula": "InN", "space_group": "P6_3mc", "lattice_lengths_A": [3.54, 3.54, 5.723], "face": "(11-20)", "cells_in_the_ending": 1, "outer_planes_before_relaxing": "In₂N₂, In₂N₂ at 1.8 Å", "hse06_gap_eV": 0.68, "spin_orbit_coupling_included": true, "bare_ionisation_energy_eV": 5.9, "bare_electron_affinity_eV": 5.22}, "fit": "2 cells of InN(11-20) on 3 of BeTe(110), with [0001] along [001], in 67.6 Å² and 164 atoms; the film is strained by −1.4% and −2.4% in the plane and +1.9% along its normal", "values": {"valence_offset_eV": -0.42, "conduction_offset_eV": -2.12, "work_of_separation_J_per_m2": 0.92, "shortest_distance_across_A": 1.57, "interface_dipole_eV": 0.06, "alignment": "staggered (type II), with the lower conduction edge in InN and the higher valence edge in BeTe"}, "standard_errors": {}, "definitions": {"valence_offset_eV": "The film's valence edge less the substrate's.", "conduction_offset_eV": "The film's conduction edge less the substrate's.", "work_of_separation_J_per_m2": "The energy to part the interface into two relaxed slabs, with the film still strained.", "shortest_distance_across_A": "The shortest distance between an atom of the substrate and one of the film.", "interface_dipole_eV": "How far joining raises the film's levels against the substrate's, from where a common vacuum level puts them."}, "search": ["the learned potential PET-MAD, with D3's dispersion, relaxed 32 placings, and has a work of separation of 0.91 J/m² for this one", "BeTe ends, before relaxing and in one cell of its face, in BeTe, BeTe at 2.0 Å", "InN ends, before relaxing and in one cell of its face, in In₂N₂, In₂N₂ at 1.8 Å"], "other_endings": [], "bonding": "shortest distance across 1.57 Å (N–Be, the film's atom first); contacts within 1.17 times their covalent radii and 0.7 Å of both atoms' shortest: N–Be 3.0 per nm² at 1.57–1.58 Å, N–Te 1.5 per nm² at 2.15 Å, In–Be 1.5 per nm² at 2.35 Å, In–Te 3.0 per nm² at 2.79–2.85 Å", "structure": {"cell_A": [[0.0, 5.645, 0.0], [-11.975, 0.0, 0.0], [0.0, 0.0, 56.0]], "symbols": "Be Te Be Te Be Te Be Te Be Te Be Te Be Te Be Te Be Te Be Te Be Te Be Te Be Te Be Te Be Te Be Te Be Te Be Te Be Te Be Te Be Te Be Te Be Te Be Te Be Te Be Te Be Te Be Te Be Te Be Te In In N N In In N N In In N N In In N N In In N N In In N N In In N N In In N N In In N N In In N N In In N N In In N N In In N N In In N N In In N N In In N N In In N N In In N N In In N N In In N N In In N N In In N N In In N N In In N N In In N N In In N N", "substrate_atoms": 60, "positions_from_the_learned_potential_A": [[-5.98, 2.41, 7.74], [-7.98, 1.3, 7.1], [-7.98, 0.01, 9.18], [-5.98, 4.24, 9.26], [-5.99, 2.81, 11.25], [-7.98, 1.4, 11.23], [-7.98, 0.0, 13.22], [-5.99, 4.23, 13.22], [-5.99, 2.82, 15.22], [-7.98, 1.41, 15.22], [-7.98, 0.0, 17.21], [-5.99, 4.23, 17.21], [-5.99, 2.82, 19.21], [-7.98, 1.41, 19.21], [-8.0, 5.62, 21.14], [-5.97, 4.27, 21.09], [-5.93, 2.75, 22.93], [-8.01, 1.44, 23.05], [-7.99, 5.6, 24.91], [-6.02, 4.25, 24.72], [-1.99, 2.41, 7.74], [-3.99, 1.3, 7.1], [-3.99, 0.01, 9.18], [-1.99, 4.24, 9.26], [-1.99, 2.81, 11.25], [-3.99, 1.4, 11.23], [-3.99, 0.0, 13.22], [-2.0, 4.23, 13.22], [-2.0, 2.82, 15.22], [-3.99, 1.41, 15.22], [-3.99, 0.0, 17.21], [-2.0, 4.23, 17.21], [-2.0, 2.82, 19.21], [-3.99, 1.41, 19.21], [-3.97, 0.01, 21.25], [-1.99, 4.22, 21.3], [-2.0, 2.87, 23.37], [-3.96, 1.4, 23.32], [-4.75, 0.45, 25.61], [-2.54, 3.99, 25.58], [-9.97, 2.41, 7.74], [-11.97, 1.3, 7.1], [-11.97, 0.01, 9.18], [-9.98, 4.24, 9.26], [-9.98, 2.81, 11.25], [-11.97, 1.4, 11.23], [0.0, 0.0, 13.22], [-9.98, 4.23, 13.22], [-9.98, 2.82, 15.22], [-11.97, 1.41, 15.22], [-11.97, 0.0, 17.21], [-9.98, 4.23, 17.21], [-9.98, 2.82, 19.21], [0.0, 1.41, 19.21], [-0.04, 0.03, 21.26], [-10.02, 4.27, 21.15], [-10.04, 2.79, 23.02], [-0.02, 1.42, 23.36], [-11.12, 0.48, 25.5], [-9.92, 4.16, 24.99], [-11.58, 2.95, 48.65], [-1.25, 0.13, 48.65], [-11.32, 0.92, 48.9], [-1.51, 3.75, 48.9], [-2.43, 3.09, 47.09], [-10.39, 0.27, 47.09], [-2.39, 0.94, 47.05], [-10.44, 3.76, 47.05], [-11.4, 3.08, 45.23], [-1.43, 0.26, 45.23], [-11.36, 0.93, 45.26], [-1.46, 3.75, 45.26], [-2.4, 3.09, 43.45], [-10.42, 0.27, 43.45], [-2.39, 0.94, 43.45], [-10.43, 3.76, 43.45], [-11.39, 3.09, 41.64], [-1.44, 0.27, 41.64], [-11.37, 0.94, 41.64], [-1.45, 3.76, 41.64], [-2.4, 3.09, 39.84], [-10.42, 0.27, 39.84], [-2.39, 0.94, 39.84], [-10.43, 3.76, 39.84], [-11.39, 3.09, 38.03], [-1.44, 0.27, 38.03], [-11.37, 0.94, 38.03], [-1.45, 3.76, 38.03], [-2.4, 3.09, 36.23], [-10.42, 0.27, 36.23], [-2.39, 0.94, 36.23], [-10.43, 3.76, 36.23], [-11.39, 3.09, 34.43], [-1.44, 0.27, 34.42], [-11.37, 0.94, 34.42], [-1.45, 3.76, 34.43], [-2.4, 3.09, 32.62], [-10.42, 0.27, 32.62], [-2.39, 0.94, 32.62], [-10.43, 3.76, 32.62], [-11.38, 3.08, 30.85], [-1.43, 0.26, 30.85], [-11.37, 0.93, 30.76], [-1.43, 3.76, 30.82], [-2.37, 3.07, 29.05], [-10.36, 0.27, 28.99], [-2.39, 0.93, 29.01], [-10.44, 3.77, 29.03], [-11.21, 3.05, 27.21], [-1.36, 0.28, 27.33], [-11.33, 0.93, 27.0], [-1.25, 3.73, 27.29], [-5.59, 2.95, 48.65], [-7.23, 0.13, 48.65], [-5.33, 0.92, 48.9], [-7.49, 3.75, 48.9], [-8.42, 3.09, 47.09], [-4.41, 0.27, 47.09], [-8.37, 0.94, 47.05], [-4.45, 3.76, 47.05], [-5.41, 3.08, 45.23], [-7.41, 0.26, 45.23], [-5.38, 0.93, 45.26], [-7.44, 3.75, 45.26], [-8.39, 3.09, 43.45], [-4.43, 0.27, 43.45], [-8.38, 0.94, 43.45], [-4.44, 3.76, 43.45], [-5.4, 3.09, 41.64], [-7.42, 0.27, 41.64], [-5.39, 0.94, 41.64], [-7.43, 3.76, 41.64], [-8.39, 3.09, 39.84], [-4.43, 0.27, 39.84], [-8.38, 0.94, 39.84], [-4.44, 3.76, 39.84], [-5.4, 3.09, 38.03], [-7.42, 0.27, 38.03], [-5.39, 0.94, 38.03], [-7.43, 3.76, 38.03], [-8.39, 3.09, 36.23], [-4.43, 0.27, 36.23], [-8.38, 0.94, 36.23], [-4.44, 3.76, 36.23], [-5.4, 3.09, 34.43], [-7.42, 0.27, 34.42], [-5.39, 0.94, 34.42], [-7.43, 3.76, 34.43], [-8.39, 3.09, 32.62], [-4.43, 0.27, 32.62], [-8.38, 0.94, 32.62], [-4.44, 3.76, 32.62], [-5.37, 3.11, 30.8], [-7.39, 0.28, 30.83], [-5.34, 0.95, 30.75], [-7.38, 3.79, 30.92], [-8.38, 3.14, 29.15], [-4.45, 0.25, 28.92], [-8.38, 1.01, 29.06], [-4.35, 3.75, 28.98], [-5.48, 3.08, 27.25], [-7.48, 0.38, 27.2], [-5.18, 0.98, 27.02], [-7.25, 4.0, 27.7]], "relaxed_positions_A": [[-5.98, 2.41, 7.74], [-7.98, 1.3, 7.1], [-7.98, 0.01, 9.18], [-5.98, 4.24, 9.26], [-5.99, 2.81, 11.25], [-7.98, 1.4, 11.23], [-7.98, 0.0, 13.22], [-5.99, 4.23, 13.22], [-5.99, 2.82, 15.22], [-7.98, 1.41, 15.22], [-7.98, 0.0, 17.21], [-5.99, 4.23, 17.21], [-5.99, 2.82, 19.21], [-7.98, 1.41, 19.21], [-7.99, 5.62, 21.15], [-5.97, 4.26, 21.1], [-5.94, 2.77, 22.96], [-8.01, 1.43, 23.06], [-7.98, 5.63, 24.96], [-6.02, 4.24, 24.77], [-1.99, 2.41, 7.74], [-3.99, 1.3, 7.1], [-3.99, 0.01, 9.18], [-1.99, 4.24, 9.26], [-1.99, 2.81, 11.25], [-3.99, 1.4, 11.23], [-3.99, 0.0, 13.22], [-2.0, 4.23, 13.22], [-2.0, 2.82, 15.22], [-3.99, 1.41, 15.22], [-3.99, 0.0, 17.21], [-2.0, 4.23, 17.21], [-2.0, 2.82, 19.21], [-3.99, 1.41, 19.21], [-3.97, 0.01, 21.25], [-1.99, 4.22, 21.29], [-2.0, 2.84, 23.35], [-3.97, 1.4, 23.31], [-4.74, 0.48, 25.64], [-2.54, 3.95, 25.61], [-9.97, 2.41, 7.74], [-11.97, 1.3, 7.1], [-11.97, 0.01, 9.18], [-9.98, 4.24, 9.26], [-9.98, 2.81, 11.25], [-11.97, 1.4, 11.23], [0.0, 0.0, 13.22], [-9.98, 4.23, 13.22], [-9.98, 2.82, 15.22], [-11.97, 1.41, 15.22], [-11.97, 0.0, 17.21], [-9.98, 4.23, 17.21], [-9.98, 2.82, 19.21], [0.0, 1.41, 19.21], [-0.03, 0.01, 21.25], [-10.01, 4.26, 21.15], [-10.03, 2.79, 23.05], [-0.01, 1.4, 23.35], [-11.14, 0.47, 25.52], [-9.9, 4.15, 25.02], [-11.58, 2.95, 48.69], [-1.25, 0.12, 48.69], [-11.32, 0.92, 48.94], [-1.51, 3.74, 48.94], [-2.43, 3.09, 47.13], [-10.39, 0.27, 47.13], [-2.39, 0.94, 47.09], [-10.44, 3.76, 47.09], [-11.4, 3.08, 45.27], [-1.43, 0.26, 45.27], [-11.36, 0.93, 45.3], [-1.46, 3.75, 45.3], [-2.4, 3.09, 43.49], [-10.42, 0.27, 43.49], [-2.39, 0.94, 43.49], [-10.43, 3.76, 43.49], [-11.39, 3.09, 41.69], [-1.44, 0.27, 41.69], [-11.37, 0.94, 41.69], [-1.45, 3.76, 41.69], [-2.4, 3.09, 39.88], [-10.42, 0.27, 39.88], [-2.39, 0.94, 39.88], [-10.43, 3.76, 39.88], [-11.39, 3.09, 38.08], [-1.44, 0.27, 38.08], [-11.37, 0.94, 38.08], [-1.45, 3.76, 38.08], [-2.4, 3.09, 36.27], [-10.42, 0.27, 36.27], [-2.39, 0.94, 36.27], [-10.43, 3.76, 36.27], [-11.39, 3.09, 34.47], [-1.44, 0.27, 34.47], [-11.37, 0.94, 34.47], [-1.45, 3.76, 34.47], [-2.4, 3.09, 32.66], [-10.42, 0.27, 32.66], [-2.39, 0.94, 32.66], [-10.43, 3.76, 32.66], [-11.37, 3.08, 30.88], [-1.43, 0.25, 30.89], [-11.37, 0.93, 30.8], [-1.41, 3.75, 30.88], [-2.35, 3.07, 29.09], [-10.37, 0.29, 29.0], [-2.4, 0.92, 29.07], [-10.45, 3.79, 29.06], [-11.21, 3.06, 27.24], [-1.37, 0.29, 27.39], [-11.35, 0.93, 27.02], [-1.25, 3.75, 27.32], [-5.59, 2.95, 48.69], [-7.23, 0.12, 48.69], [-5.33, 0.92, 48.94], [-7.49, 3.74, 48.94], [-8.42, 3.09, 47.13], [-4.41, 0.27, 47.13], [-8.37, 0.94, 47.09], [-4.45, 3.76, 47.09], [-5.41, 3.08, 45.27], [-7.41, 0.26, 45.27], [-5.38, 0.93, 45.3], [-7.44, 3.75, 45.3], [-8.39, 3.09, 43.49], [-4.43, 0.27, 43.49], [-8.38, 0.94, 43.49], [-4.44, 3.76, 43.49], [-5.4, 3.09, 41.69], [-7.42, 0.27, 41.69], [-5.39, 0.94, 41.69], [-7.43, 3.76, 41.69], [-8.39, 3.09, 39.88], [-4.43, 0.27, 39.88], [-8.38, 0.94, 39.88], [-4.44, 3.76, 39.88], [-5.4, 3.09, 38.08], [-7.42, 0.27, 38.08], [-5.39, 0.94, 38.08], [-7.43, 3.76, 38.08], [-8.39, 3.09, 36.27], [-4.43, 0.27, 36.27], [-8.38, 0.94, 36.27], [-4.44, 3.76, 36.27], [-5.4, 3.09, 34.47], [-7.42, 0.27, 34.47], [-5.39, 0.94, 34.47], [-7.43, 3.76, 34.47], [-8.39, 3.09, 32.66], [-4.43, 0.27, 32.66], [-8.38, 0.94, 32.66], [-4.44, 3.76, 32.66], [-5.37, 3.12, 30.83], [-7.4, 0.29, 30.85], [-5.35, 0.95, 30.8], [-7.39, 3.8, 30.98], [-8.37, 3.18, 29.17], [-4.48, 0.24, 28.96], [-8.4, 1.05, 29.11], [-4.32, 3.76, 29.04], [-5.45, 3.08, 27.32], [-7.49, 0.44, 27.22], [-5.15, 1.0, 27.06], [-7.11, 4.14, 27.9]], "largest_force_eV_per_A": 0.015}, "notes_on_the_results": {"warnings": ["r²SCAN all but closes InN's gap, so its edges are less sure."]}, "run_times": ["structure search with the learned potential PET-MAD and D3 (164 atoms): 355 s on 16 vCPUs (AMD EPYC).", "r²SCAN+rVV10 potentials and edges of a bulk crystal in our DFT code, 2 runs (2 to 4 atoms): 4 s each on 16 vCPUs (AMD EPYC).", "HSE06 band edges of a bulk crystal in our DFT code, 2 runs (2 to 4 atoms): 6 s each on 16 vCPUs (AMD EPYC, Intel Xeon).", "r²SCAN+rVV10 relaxation of a slab in our DFT code, 3 runs (60 to 164 atoms): 40 to 450 s each on 16 vCPUs (AMD EPYC, Intel Xeon).", "r²SCAN+rVV10 single point of a slab in our DFT code, 3 runs (60 to 164 atoms): 19 to 162 s each on 16 vCPUs (AMD EPYC)."]}